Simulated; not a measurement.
{"property": "local vibrational modes of a defect", "host": "α-quartz SiO₂", "formula": "SiO2", "defect": "N on a site of O", "symbol": "N_O", "charge": "-1", "space_group_of_the_host": "P3_221", "series": ["Local modes of an atom on a site of O in α-quartz SiO₂", "Local modes of N_O in α-quartz SiO₂, by charge", "Local modes of N_O(-1) across hosts"], "method": "Every value is calculated by DFT, and not measured, in the plane-wave PAW program VASP 6.6.1, and is in the meta-GGA r²SCAN unless it's under another method's name. The cell has 72 sites, on the lattice of r²SCAN in our DFT code, with one mean-value k-point, a cutoff of 500 eV and the PAW files N_GW_new, O_GW_new and Si. Its charge has a uniform background, and its forces no correction for that. Each run began with a rough one in PBEsol, from neutral atoms, whose mismatch in charge can set off a BRMIX warning there. The form and spin that it starts from were the lowest at this charge in HSE06, in a search of many sites, shapes and spins in our DFT code, on an earlier build, in which this charge is stable for some Fermi levels. That leaves out states whose carrier spreads into the host's bands. Such a search misses a lower form in about 4% of cases. r²SCAN relaxed that start, and moved the light atom (N#1) by ±0.02 Å along three axes. The other force constants began as the perfect supercell's in r²SCAN, with guessed springs for new bonds. Those that a local mode needs were then calculated, by further moves along it, until at least 95% of it lay along calculated moves. That analysis is by our own code. To compare methods, the screened hybrid HSE06 and the GGAs PBEsol and RPBE were each set to relax the defect in that cell, and to move it there along the highest of those modes, up to three (only the highest of a degenerate set), allowing for a small change in their shape. All keep that one lattice. Each method's own would change its values. There is no dispersion term, spin–orbit coupling, temperature or zero-point expansion of the lattice.", "lab_check": "For modes of heavier atoms, r²SCAN passed a check against 45 measured lines in semiconductors, with none in an oxide. It found no mode for one. Its harmonic values of the rest were 2.0% off on average and 9% at worst, and its changes between defects in one host were 8% off, with the right sign in 269 of the 270 that were over 3%. HSE06 was about 2% off, and PBEsol and RPBE 3 to 4% too low. Over both H and heavier atoms, 45 isotope shifts were 4.6% off. Most of the measured lines were read in abstracts, reviews and tables, and no mode in a gap of the host's bands was among them.", "known_error": "In 95 defects in oxides, nitrides and other crystals with wide gaps, a cell of about twice this size changed local modes by 0.5% on average and 2.6% at most, but for one that relaxed otherwise. A 2×2×2 k-mesh changed those of about 120 defects by 0.2% on average and 3% at most. Harder PAW files at 950 eV changed 115 defects' modes by 0.5% on average and 7% at most. Moving every atom changed three defects' by at most 0.2%. A mode near a band's edge can count as local in one cell and not in another, and one can be missed if it's weakly localised, above all in a gap, or if it lies mostly on a displaced neighbour. Under 1,000 cm⁻¹ HSE06's values, which come from its forces, are now and then rough. ", "definitions": "A local mode here lies outside the perfect crystal's phonon bands (over 1% above their top, or in a gap and 2.5% clear of them), and has at least 30% of its kinetic energy on the light atoms and their neighbours. The defect's other atoms may have modes of their own, which are given apart, and only where they were calculated and lie over 2% above the bands. The point group is that of the atoms within about 3 Å of the defect, to 0.05 Å. Modes that it makes degenerate are given as one, at their mean, since the cell's shape and its k-points can split them, and can lower the point group too. Wavenumbers are harmonic unless they're called anharmonic, and are for each element's commonest isotope. Whether a mode shows in infrared absorption or Raman scattering isn't calculated. A light atom's force constants and own wavenumbers are with every other atom held, along its three principal axes, and aren't lines of a spectrum. Its quartiles are those of the wavenumbers among which its kinetic energy along that axis is shared once all atoms move. Inside the host's bands these are rough, since they rest mostly on the perfect crystal's force constants, and are no sharp lines. A small v is a vacancy.", "structure_in_r²SCAN": {"shape": "One N lies on a 2-fold site of O, with 2 Si at 1.61 to 1.62 Å.", "point_group": "C1", "atoms_Å": {"N#1": "0.000 0.000 0.000", "Si#2": "-1.505 0.279 0.515", "Si#3": "0.901 0.541 -1.227"}, "largest_force_left_eV/Å": 0.008}, "electrons_in_r²SCAN": {"net_spin_μB": 0, "least_gap_within_one_spin_at_the_k_point_eV": 4.7, "energies_of_other_net_spins_above_it_unrelaxed_eV": {"2 μB": 5.47}}, "top_of_the_host's_phonon_bands_in_r²SCAN": "1226 cm⁻¹, from the force constants of a perfect cell of 144 sites. Those lack the long-range field of the longest longitudinal optical waves, which may lie higher, or in a gap. Without that field a gap among the optical bands can also close, and a mode in it then isn't listed.", "local_modes": [{"r²SCAN_wavenumber_cm⁻¹": 1318, "degeneracy": 1, "lies": "7% above the host's phonon bands", "motion": "N#1 moves to and fro between Si#2 and Si#3, lengthening one distance as it shortens the other: an asymmetric stretch.", "shares_of_its_kinetic_energy": {"N#1": 0.73, "Si#2": 0.09, "Si#3": 0.09}, "moves_for_a_longest_of_1": {"N#1": "0.81 0.08 -0.58", "Si#2": "-0.23 0.04 0.09", "Si#3": "-0.15 -0.08 0.19"}, "changes_of_bonds_with_those_moves": {"N#1–Si#2": 1.18, "N#1–Si#3": -1.17}, "direction_of_N#1's_move": "54° from the c axis", "isotopes_in_r²SCAN": [{"change": "¹⁵N in place of ¹⁴N at N#1", "wavenumber_cm⁻¹": 1286, "shift_cm⁻¹": -32.0}], "by_method_cm⁻¹": {"r²SCAN": 1318, "HSE06": 1336, "PBEsol": 1283, "RPBE": 1277}, "methods'_range_as_%_of_their_mean": 4.5}], "light_atoms_in_r²SCAN": [{"atom": "N#1", "neighbours_Å": {"Si#2": 1.615, "Si#3": 1.615}, "angle_between_them_°": 135, "principal_axes": [{"axis": "-0.81 -0.08 0.58", "force_constant_eV/Å²": 71.3, "own_wavenumber_cm⁻¹": 1177, "quartiles_cm⁻¹": [1170, 1320, 1320]}, {"axis": "-0.48 0.66 -0.57", "force_constant_eV/Å²": 14.4, "own_wavenumber_cm⁻¹": 529, "quartiles_cm⁻¹": [290, 460, 610]}, {"axis": "0.34 0.74 0.58", "force_constant_eV/Å²": 5.11, "own_wavenumber_cm⁻¹": 315, "quartiles_cm⁻¹": [160, 290, 390]}]}], "bonds_by_method_Å": {"mean from N#1 to Si#2 and Si#3": {"r²SCAN": 1.615, "HSE06": 1.612, "PBEsol": 1.625, "RPBE": 1.627}}, "host_crystal": {"primitive_cell_Å": ["4.9192 0.0000 0.0000", "-2.4596 4.2602 0.0000", "0.0000 0.0000 5.4160"], "supercell_matrices": {"72 sites": [[-1, -2, -1], [1, 2, -1], [2, 0, -1]]}}, "run_times": ["r²SCAN relaxation, force constants and local modes, in VASP, in the small cell (72 atoms): 1,127 s on 16 vCPUs (AMD EPYC).", "HSE06 relaxation and displacements, in VASP, in the small cell (72 atoms): 1,628 s on 16 vCPUs (AMD EPYC).", "PBEsol relaxation and displacements, in VASP, in the small cell (72 atoms): 302 s on 16 vCPUs (AMD EPYC).", "RPBE relaxation and displacements, in VASP, in the small cell (72 atoms): 326 s on 16 vCPUs (AMD EPYC).", "r²SCAN single point at another spin, in VASP, in the small cell (72 atoms): 67 s on 16 vCPUs (AMD EPYC)."]}